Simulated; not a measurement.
{"formula": "Cs3Au2Br7", "space_group": "I4/mmm", "property": "Bader charges", "method": {"name": "r²SCAN+rVV10, with Bader's analysis of the density", "program": "our DFT code", "known_error": "In our tests on over 100 crystals, our DFT code's and VASP's mean charges of an element differed by 0.01 e in the median, and by about 0.3 e at most, in perchlorates, where our DFT code's match a calculation with all the electrons."}, "notes": ["Sites are numbered by element in the order of the structure's list, and are given only where an element's atoms differ by 0.05 e or more.", "A Bader charge is not an oxidation state: in a salt it's usually smaller, and in an alloy it also counts how the atoms share the space.", "Our own script averages the atoms' charges, and gives any maximum of the density on a bond between two like atoms of a non-metal or metalloid to those atoms.", "Electrons between the atoms, as in an electride, count as an atom's unless the density has a maximum there.", "The values leave out spin–orbit coupling."], "caution": "The crystal's structure or ground state is in some doubt; see the notes after the results.", "values": {"mean_charges_e": {"Cs": 0.85, "Au": 0.43, "Br": -0.49}, "charges_of_unlike_sites_e": {"Br1": -0.36, "Br2": -0.62, "Br3": -0.46}, "mean_basin_volumes_Å3": {"Cs": 37.8, "Au": 19.8, "Br": 34.9}}, "structure": {"cell": {"a": 5.402, "c": 27.849}, "sites": [["Cs", "2a", 0, 0, 0], ["Cs", "4e", 0, 0, 0.1799], ["Au", "4e", 0, 0, 0.4049], ["Br", "2b", 0, 0, 0.5], ["Br", "4e", 0, 0, 0.3086], ["Br", "8g", 0, 0.5, 0.0918]], "relaxed_in": "r²SCAN+rVV10", "starting_structure": "a guess, made by putting other elements into a known structure and scaling its cell"}, "ground_state": {"method": "r²SCAN+rVV10", "program": "our DFT code", "energy_above_hull_meV_per_atom": 36, "magnetic_order": "none"}, "notes_on_the_results": {"notes": ["The basins leave out 2% of the cell, where the density is under 0.001 electrons per bohr³.", "The remaining notes are on the crystal's structure and ground state.", "In our runs, under 1% of the halogen-rich crystals that began from a measured structure were metals without moments. So the real crystal may distort, split its valences or take moments, and have a gap, though HSE06 seldom opened one in such a metal's own structure."]}, "run_times": {"this_property": ["Our DFT code, r²SCAN+rVV10 single point with Bader charges (12 atoms, 243 k-points): 21 s on 16 vCPUs (Intel Xeon)."]}}